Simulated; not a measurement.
{"formula": "Ra2CaPaO6", "space_group": "C2/m", "property": "Bader charges", "method": {"name": "r²SCAN, with Bader's analysis of the density", "program": "our DFT code", "known_error": "In our tests on over 100 crystals, our DFT code's and VASP's mean charges of an element differed by 0.01 e in the median, and by about 0.3 e at most, in perchlorates, where our DFT code's match a calculation with all the electrons."}, "notes": ["A Bader charge is not an oxidation state: in a salt it's usually smaller, and in an alloy it also counts how the atoms share the space.", "Our own script averages the atoms' charges, and gives any maximum of the density on a bond between two like atoms of a non-metal or metalloid to those atoms.", "Electrons between the atoms, as in an electride, count as an atom's unless the density has a maximum there.", "The values leave out spin–orbit coupling.", "The remaining notes are on the crystal's structure and ground state.", "Nearly all the compounds of Ra from which the hull is built are copies of like elements' compounds, so a missing competing phase is likelier than usual.", "Few compounds of Pa have been made, so a missing competing phase is likelier than usual.", "Without a U, r²SCAN can turn an insulating oxide or halide with moments into a metal.", "r²SCAN can give a metal moments that are too large, or that the real one lacks, and can choose the wrong order."], "caution": "The crystal's structure or ground state is in some doubt; see the notes after the results.", "values": {"mean_charges_e": {"Ra": 1.62, "Ca": 1.57, "Pa": 2.87, "O": -1.28}, "mean_basin_volumes_Å3": {"Ra": 27.4, "Ca": 11.3, "Pa": 14.9, "O": 15.5}}, "structure": {"cell": {"a": 10.856, "b": 6.216, "c": 6.319, "beta": 125.43}, "sites": [["Ra", "4i", 0.2517, 0, 0.7549], ["Ca", "2a", 0, 0, 0], ["Pa", "2d", 0, 0.5, 0.5], ["O", "4i", 0.26, 0, 0.316], ["O", "8j", 0.0311, 0.2602, 0.7715]], "relaxed_in": "r²SCAN", "starting_structure": "a guess, made by putting other elements into another crystal's structure, with its cell estimated from like compounds, by learned potentials and a fit to DFT's volumes"}, "ground_state": {"method": "r²SCAN", "program": "our DFT code", "energy_above_hull_meV_per_atom": 6, "magnetic_order": "ferromagnetic", "kind_of_order_is_decided_in_this_method": false}, "notes_on_the_results": {"notes": ["The remaining notes are on the crystal's structure and ground state.", "The crystal's relaxation began in space group P2_1/c with 20 atoms in the primitive cell, and ended within 0.03 Å of the higher symmetry of space group C2/m.", "The magnetic order is undecided, since a rougher run with opposed spins, which are slight within the atomic spheres, ended near or below parallel spins and wasn't followed up.", "Spin–orbit coupling takes the ground state's density of states at the Fermi level from 0.57 to 0.74 per eV per atom. So large a change may come from a sharp peak, and is then unreliable.", "Spin–orbit coupling takes the ground state's largest spin moment from 0.15 to 0.07 μB."]}, "run_times": {"this_property": ["Our DFT code, r²SCAN single point with Bader charges (20 atoms, 240 k-points, spin-polarised): 55 s on 16 vCPUs (AMD EPYC)."]}}